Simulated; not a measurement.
{"property": "nucleation of a metal on a surface: a small cluster, flat against heaped", "metal": "Pt", "atoms": 3, "substrate": "W(110), with half a layer of O in threefold hollows (2×1)", "series": ["Pt clusters on W(110), with half a layer of O in threefold hollows (2×1), by the number of atoms", "Clusters of 3 atoms on W(110), with half a layer of O in threefold hollows (2×1), by the metal", "Clusters of 3 Pt atoms, by the substrate"], "slab": "The slab was cut from the bulk crystal, with 4 atomic layers. The lowest 2 are held at the bulk's places. Its cell has 72 atoms.", "method": "Plane-wave PAW DFT, with a dipole correction, a 3×3 k-mesh and 0.15 eV of Gaussian smearing, from which the energies are extrapolated to none. r²SCAN+rVV10 (cutoff 570 eV) chose the structures. RPBE (510 eV) and PBEsol (510 eV) relaxed those again wherever they give a value, with no wider search. All are on r²SCAN+rVV10's lattice. In the DFT code each final energy had a search for lower electronic states with collinear spins, which doesn't try every magnetic order. There is no spin–orbit, zero-point or thermal term, and no vibrations were calculated. The free atom is in each method's lowest state, which needn't be the real atom's.", "search": "The learned potentials PET-MAD-S v1.6.0 and PET-OMat-S v1.0.0 (with D3) and a third one relaxed 370 random, grown and altered starts, and any that split or came within 4.3 Å of its periodic image was dropped. r²SCAN+rVV10 at 450 eV on a 2×2 k-mesh shifted off Γ began to relax 13 of their low structures, and went on with 7, of which 4 had the full settings. A potential also chose some of the relaxations' steps, but every structure here ends on DFT's own forces (at most 0.06 eV/Å, or 0.08 in the other relaxed methods).", "definitions": "A cluster is heaped if an atom sits on top of others, or stands over 1.2 Å above one and clearly further from the slab, so an upright one counts. Any other is called flat, and can be tilted, puckered or even three-dimensional. Either may be a saddle. One under which a bond of the slab has parted counts apart, as reacted. Reactions, alloying and defects weren't searched for. But for their difference, the energies are of the lower of flat and heaped, and a positive binding is a gain.", "known_errors": "This method missed our own marks against measurements. In r²SCAN+rVV10, dimers' binding on metals had a median error of 47% (0.09 eV; always guessing the measured median gives 34%), too strong in 6 of 14, with the right sign in 10 of 11 changes over 0.1 eV. Lone atoms' binding, nearly all on metals, had a median error of 26% (0.53 eV; always guessing the measured median gives 15%), too strong in 21 of 26, with the right sign in 48 of 62 changes over 0.1 eV. Whether the flat cluster of six is the lower gave the observed wetting in 50 of 59 pairs, and wrongly said 'wets' in 9 and 'does not wet' in 0, while guessing that metals alone are wetted gets 50. No nitride, silica or passivated face was among these. A search of twice the effort from another seed, on 25 random pairs of this sort, ended over 0.1 eV lower for 8 of 129 structures and as much higher for 1 (by at most 1.2 eV, or 11% of that one's binding against free atoms). It found 6 forms that the first hadn't, and missed 3. With a denser mesh (and a metal one layer thicker) or a wider sheet, the binding per atom of 12 clusters of four against free atoms moved by at most 0.09 eV (2%). Heaped less flat moved by at most 0.11 eV (10% of its mean size), but for one case whose new search missed the lowest heap, by 2.0 eV.", "doubts": ["Some of these results are doubtful; see the notes after them."], "energies_eV": {"heaped less flat, for the whole cluster (positive if flat is lower)": {"r²SCAN+rVV10": 2.11, "RPBE": 1.65, "PBEsol": 1.99}, "binding per atom, against lone adatoms": {"r²SCAN+rVV10": 0.18, "RPBE": 0.12, "PBEsol": 0.2}, "binding of the last atom, against a lone adatom": {"r²SCAN+rVV10": 0.41, "RPBE": 0.3, "PBEsol": 0.44}, "energy per atom over the bulk metal": {"r²SCAN+rVV10": 0.13, "RPBE": 0.0, "PBEsol": 0.19}, "binding per atom, against free atoms": {"r²SCAN+rVV10": 5.98, "RPBE": 4.83, "PBEsol": 6.22}}, "agreement_on_the_sign": {"heaped less flat, for the whole cluster (positive if flat is lower)": "all 3 methods agree", "binding per atom, against lone adatoms": "all 3 methods agree"}, "reacted_over_the_lowest_intact_in_r²SCAN+rVV10_eV": -1.07, "structures_in_r²SCAN+rVV10": {"surface_cell_ang": [[10.95, 0.0], [-3.65, 10.32]], "flat": {"shape": "a line", "raised_atoms": 0, "distances_between_neighbours_ang": [2.73, 2.76], "each_atom's_nearest_in_the_slab_ang": ["W 2.59, W 2.59, W 2.59, O 2.92", "W 2.59, W 2.60, W 2.63, O 2.97", "W 2.61, W 2.63, W 2.67, O 3.00"], "heights_over_the_clean_slab's_highest_atom_but_H_ang": [0.83, 0.89, 0.94], "largest_move_of_a_slab_atom_but_H_ang": 0.17, "bader_charge_e": -1.54, "atoms'_Hirshfeld_moments_muB": [0.0, 0.0, 0.0], "moment_of_the_cell_muB": 0.0, "work_function_eV": 4.78, "binding_within_the_cluster_lifted_off_and_frozen_eV": 4.79, "binding_of_that_frozen_cluster_to_the_slab_eV": 13.15, "distance_to_its_periodic_image_ang": 5.5, "atoms_from_its_middle_ang": ["Pt -0.96 2.58 -0.06", "Pt 0.95 -2.57 0.00", "Pt 0.01 -0.01 0.05"], "nearest_slab_atoms_ang": ["W -2.27 1.48 -2.00", "W -0.48 4.21 -2.00", "W 1.36 -0.95 -1.98", "W 0.46 1.58 -1.99", "W 2.29 -3.58 -1.99", "W -0.40 -3.68 -1.96", "W -1.35 -1.08 -1.98", "O -3.75 2.40 -0.88", "O 3.78 -2.71 -0.87", "O -1.91 -2.78 -0.87", "O -2.84 -0.19 -0.87", "O 1.98 2.48 -0.86", "O 2.92 -0.10 -0.85", "W -3.12 4.07 -1.98", "O 1.03 5.05 -0.86"]}, "heaped": {"shape": "planar", "raised_atoms": 1, "distances_between_neighbours_ang": [2.48, 2.5, 2.87], "each_atom's_nearest_in_the_slab_ang": ["W 2.52, W 2.61, W 2.63", "W 2.50, W 2.61, W 2.68, O 2.84", "O 3.64"], "heights_over_the_clean_slab's_highest_atom_but_H_ang": [0.86, 0.81, 2.82], "largest_move_of_a_slab_atom_but_H_ang": 0.17, "bader_charge_e": -1.21, "atoms'_Hirshfeld_moments_muB": [0.0, 0.0, 0.0], "moment_of_the_cell_muB": 0.0, "work_function_eV": 5.23, "binding_within_the_cluster_lifted_off_and_frozen_eV": 6.77, "binding_of_that_frozen_cluster_to_the_slab_eV": 9.07, "distance_to_its_periodic_image_ang": 8.1, "atoms_from_its_middle_ang": ["Pt 0.39 -1.41 -0.64", "Pt -0.65 1.27 -0.69", "Pt 0.26 0.14 1.32"], "nearest_slab_atoms_ang": ["W -0.01 2.71 -2.62", "W 0.86 0.13 -2.58", "W 1.76 -2.48 -2.58", "W -1.84 -0.05 -2.59", "W -0.90 -2.64 -2.58", "O -3.34 0.85 -1.48", "O -2.42 -1.74 -1.49", "O 3.28 -1.62 -1.48", "W -2.65 2.53 -2.57", "O 2.42 1.01 -1.47", "O 1.46 3.59 -1.48"]}, "reacted": {"shape": "planar", "distances_between_neighbours_ang": [2.77, 2.79, 3.29], "each_atom's_nearest_in_the_slab_ang": ["W 2.53, W 2.56, W 2.78, W 2.86", "W 2.54, W 2.56, W 2.85, W 2.88", "W 2.53, W 2.55, W 2.85"], "heights_over_the_clean_slab's_highest_atom_but_H_ang": [0.73, 0.75, 0.75], "slab_bonds_parted": {"O–W": 4}, "largest_move_of_a_slab_atom_but_H_ang": 3.14, "bader_charge_e": -1.92, "atoms'_Hirshfeld_moments_muB": [0.0, 0.0, 0.0], "moment_of_the_cell_muB": 0.0, "work_function_eV": 4.93, "distance_to_its_periodic_image_ang": 8.2, "atoms_from_its_middle_ang": ["Pt 1.23 -0.86 -0.02", "Pt 0.34 1.77 0.01", "Pt -1.57 -0.91 0.01"], "nearest_slab_atoms_ang": ["W -0.53 0.36 -1.91", "W 0.26 -2.33 -1.83", "W -2.57 -2.26 -1.91", "W 1.25 3.17 -1.93", "W 2.20 0.62 -1.86", "W 2.93 -2.06 -1.85", "W -3.23 0.33 -1.94", "W -1.39 2.92 -1.94", "O 2.71 3.93 -0.69", "O -2.79 -3.89 -0.67", "O 4.46 -1.28 -0.71", "O 3.67 1.41 -0.69"]}}, "lone_adatom": {"binding_against_the_free_atom_eV": {"r²SCAN+rVV10": 5.81, "RPBE": 4.71, "PBEsol": 6.02}, "in_r²SCAN+rVV10": {"each_atom's_nearest_in_the_slab_ang": ["W 2.53, W 2.61, W 2.62, O 2.91"], "heights_over_the_clean_slab's_highest_atom_but_H_ang": [0.8], "largest_move_of_a_slab_atom_but_H_ang": 0.12, "bader_charge_e": -0.57, "atoms'_Hirshfeld_moments_muB": [0.0], "moment_of_the_cell_muB": 0.0, "work_function_eV": 4.88}}, "free_atom's_unpaired_electrons": {"r²SCAN+rVV10": 2.0, "RPBE": 2.0, "PBEsol": 2.0}, "bulk_metal_cohesive_energy_eV": {"r²SCAN+rVV10": 6.11, "RPBE": 4.83, "PBEsol": 6.41}, "clean_slab_in_r²SCAN+rVV10": {"work_function_eV": 5.13}, "other_runs": "Those of the lone adatom, the clean slab and the other references are in this pair's record of two atoms, and each smaller cluster's in its own.", "notes_on_the_results": {"doubts": ["With 2 and 3 Pt a reacted structure lies lower in r²SCAN+rVV10, so the intact ones that the energies use are only metastable.", "The program questioned the state or energy of the free atom in PBEsol (fractionally_occupied_shell)."]}, "run_times": ["relaxations with a learned potential, and not DFT, 4 runs (75 atoms): 1 to 16 s each on one shared H100.", "search for a cluster's structures on the learned potential PET-MAD-S v1.6.0 (75 atoms): 330 s on 8 vCPUs (Intel Xeon).", "search for a cluster's structures on the learned potential PET-OMat-S v1.0.0 (75 atoms): 317 s on 8 vCPUs (Intel Xeon).", "r²SCAN+rVV10 points of a first look at a cluster, in the DFT code, 3 runs (75 atoms): 10 to 11 s each on one H100.", "r²SCAN+rVV10 points of a first look at a cluster (first steps chosen on PET-MAD-S v1.6.0, corrected to them), in the DFT code, 5 runs (75 atoms): 17 to 32 s each on one H100.", "r²SCAN+rVV10 points of a first look at a cluster (first steps chosen on PET-OMat-S v1.0.0, corrected to them), in the DFT code, 5 runs (75 atoms): 17 to 26 s each on one H100.", "r²SCAN+rVV10 points that relax a cluster (first steps chosen on PET-MAD-S v1.6.0, corrected to them), in the DFT code, 2 runs (75 atoms): 22 to 23 s each on one H100.", "r²SCAN+rVV10 points that relax a cluster (first steps chosen on PET-OMat-S v1.0.0, corrected to them), in the DFT code, 4 runs (75 atoms): 21 to 35 s each on one H100.", "r²SCAN+rVV10 points that relax a cluster, with the search for lower states (first steps chosen on PET-MAD-S v1.6.0, corrected to them), in the DFT code, 2 runs (75 atoms): 53 to 62 s each on one H100.", "r²SCAN+rVV10 points that relax a cluster, with the search for lower states, in the DFT code (75 atoms): 64 s on one H100.", "r²SCAN+rVV10 points that relax a cluster, with the search for lower states (first steps chosen on PET-OMat-S v1.0.0, corrected to them), in the DFT code (75 atoms): 78 s on one H100.", "RPBE points that relax a cluster, with the search for lower states (first steps chosen on PET-MAD-S v1.6.0, corrected to them), in the DFT code (75 atoms): 35 s on one H100.", "PBEsol points that relax a cluster, with the search for lower states (first steps chosen on PET-MAD-S v1.6.0, corrected to them), in the DFT code (75 atoms): 32 s on one H100.", "r²SCAN+rVV10 single points of a cluster lifted off its slab, with the search for lower states, in the DFT code, 2 runs (3 atoms): 19 to 31 s each on one H100.", "RPBE points that relax a cluster, with the search for lower states, in the DFT code (75 atoms): 31 s on one H100.", "PBEsol points that relax a cluster, with the search for lower states, in the DFT code (75 atoms): 27 s on one H100."]}